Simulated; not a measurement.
{"property": "local vibrational modes of a defect", "host": "hexagonal La₂O₃", "formula": "La2O3", "defect": "Al on a site of La", "symbol": "Al_La", "charge": "+1", "space_group_of_the_host": "P-3m1", "series": ["Local modes of an atom on a site of La in hexagonal La₂O₃", "Local modes of Al_La in hexagonal La₂O₃, by charge", "Local modes of Al_La(+1) across hosts"], "method": "Every value is calculated by DFT, and not measured, in the plane-wave PAW program VASP 6.6.1, and is in the meta-GGA r²SCAN unless it's under another method's name. The cell has 70 sites, on the lattice of r²SCAN in our DFT code, with one mean-value k-point, a cutoff of 500 eV and the PAW files Al, La_GW and O_GW_new. Its charge has a uniform background, and its forces no correction for that. Each run began with a rough one in PBEsol, from neutral atoms, whose mismatch in charge can set off a BRMIX warning there. The form and spin that it starts from were the lowest at this charge in HSE06, in a search of many sites, shapes and spins in our DFT code, on an earlier build, in which this charge is stable for some Fermi levels. That leaves out states whose carrier spreads into the host's bands. Such a search misses a lower form in about 4% of cases. r²SCAN relaxed that start, and moved the light atom (Al#1) by ±0.02 Å along three axes. The other force constants began as the perfect supercell's in r²SCAN, with guessed springs for new bonds. Those that a local mode needs were then calculated, by further moves along it, until at least 95% of it lay along calculated moves. That analysis is by our own code. To compare methods, the screened hybrid HSE06 and the GGAs PBEsol and RPBE were each set to relax the defect in that cell, and to move it there along the highest of those modes, up to three (only the highest of a degenerate set), allowing for a small change in their shape. All keep that one lattice. Each method's own would change its values. There is no dispersion term, spin–orbit coupling, temperature or zero-point expansion of the lattice.", "lab_check": "For modes of heavier atoms, r²SCAN passed a check against 45 measured lines in semiconductors, with none in an oxide. It found no mode for one. Its harmonic values of the rest were 2.0% off on average and 9% at worst, and its changes between defects in one host were 8% off, with the right sign in 269 of the 270 that were over 3%. HSE06 was about 2% off, and PBEsol and RPBE 3 to 4% too low. Over both H and heavier atoms, 45 isotope shifts were 4.6% off. Most of the measured lines were read in abstracts, reviews and tables, and no mode in a gap of the host's bands was among them.", "known_error": "In 95 defects in oxides, nitrides and other crystals with wide gaps, a cell of about twice this size changed local modes by 0.5% on average and 2.6% at most, but for one that relaxed otherwise. A 2×2×2 k-mesh changed those of about 120 defects by 0.2% on average and 3% at most. Harder PAW files at 950 eV changed 115 defects' modes by 0.5% on average and 7% at most. Moving every atom changed three defects' by at most 0.2%. A mode near a band's edge can count as local in one cell and not in another, and one can be missed if it's weakly localised, above all in a gap, or if it lies mostly on a displaced neighbour. Under 1,000 cm⁻¹ HSE06's values, which come from its forces, are now and then rough. ", "definitions": "A local mode here lies outside the perfect crystal's phonon bands (over 1% above their top, or in a gap and 2.5% clear of them), and has at least 30% of its kinetic energy on the light atoms and their neighbours. The defect's other atoms may have modes of their own, which are given apart, and only where they were calculated and lie over 2% above the bands. The point group is that of the atoms within about 3 Å of the defect, to 0.05 Å. Modes that it makes degenerate are given as one, at their mean, since the cell's shape and its k-points can split them, and can lower the point group too. Wavenumbers are harmonic unless they're called anharmonic, and are for each element's commonest isotope. Whether a mode shows in infrared absorption or Raman scattering isn't calculated. A light atom's force constants and own wavenumbers are with every other atom held, along its three principal axes, and aren't lines of a spectrum. Its quartiles are those of the wavenumbers among which its kinetic energy along that axis is shared once all atoms move. Inside the host's bands these are rough, since they rest mostly on the perfect crystal's force constants, and are no sharp lines. A small v is a vacancy.", "notes": ["PBEsol has no values, as by our test it relaxed to another structure, or put the unpaired electrons elsewhere.", "RPBE has no values, as by our test it relaxed to another structure, or put the unpaired electrons elsewhere."], "structure_in_r²SCAN": {"shape": "One Al lies 0.75 Å from a 7-fold site of La, with 4 O at 1.80 to 1.81 Å.", "point_group": "C1, but within 0.15 Å of Cs", "atoms_Å": {"Al#1": "0.000 0.000 0.000", "O#2": "-1.479 0.933 0.407", "O#3": "1.561 0.850 0.257", "O#4": "-0.035 -1.794 0.163", "O#5": "-0.062 0.059 -1.805", "O#6": "-0.004 2.398 2.395"}, "largest_force_left_eV/Å": 0.008}, "electrons_in_r²SCAN": {"net_spin_μB": 1, "moments_in_the_atoms'_spheres_μB": {"O#2": 0.1, "O#6": 0.64}, "least_gap_within_one_spin_at_the_k_point_eV": 0.42, "energies_of_other_net_spins_above_it_unrelaxed_eV": {"3 μB": 4.28}}, "top_of_the_host's_phonon_bands_in_r²SCAN": "552 cm⁻¹, from the force constants of a perfect cell of 120 sites. Those lack the long-range field of the longest longitudinal optical waves, which may lie higher, or in a gap. Without that field a gap among the optical bands can also close, and a mode in it then isn't listed.", "local_modes": [{"r²SCAN_wavenumber_cm⁻¹": 670, "degeneracy": 1, "lies": "21% above the host's phonon bands", "shares_of_its_kinetic_energy": {"Al#1": 0.4, "O#2": 0.25, "O#4": 0.17, "O#3": 0.12}, "moves_for_a_longest_of_1": {"Al#1": "-0.12 0.95 0.08", "O#2": "0.78 -0.58 -0.24", "O#3": "-0.56 -0.40 -0.14", "O#4": "0.00 -0.81 0.11", "O#5": "0.03 -0.04 0.20"}, "changes_of_bonds_with_those_moves": {"Al#1–O#2": -1.61, "Al#1–O#3": -1.06, "Al#1–O#4": 1.76, "Al#1–O#5": -0.16}, "direction_of_Al#1's_move": "86° from the c axis", "by_method_cm⁻¹": {"r²SCAN": 670, "HSE06": 672, "r²SCAN on a shifted 2×2×2 k-mesh": 671}, "methods'_range_as_%_of_their_mean": 0.3}, {"r²SCAN_wavenumber_cm⁻¹": 668, "degeneracy": 1, "lies": "21% above the host's phonon bands", "shares_of_its_kinetic_energy": {"Al#1": 0.41, "O#3": 0.27, "O#2": 0.26, "O#4": 0.02}, "moves_for_a_longest_of_1": {"Al#1": "-0.94 -0.15 0.02", "O#2": "0.82 -0.48 -0.23", "O#3": "0.88 0.45 0.16", "O#4": "0.08 0.28 -0.04", "O#5": "0.02 0.00 0.10"}, "changes_of_bonds_with_those_moves": {"Al#1–O#2": -1.68, "Al#1–O#3": 1.88, "Al#1–O#4": -0.45, "Al#1–O#5": -0.11}, "direction_of_Al#1's_move": "89° from the c axis", "by_method_cm⁻¹": {"r²SCAN": 668, "HSE06": 673, "r²SCAN on a shifted 2×2×2 k-mesh": 669}, "methods'_range_as_%_of_their_mean": 0.9}, {"r²SCAN_wavenumber_cm⁻¹": 659, "degeneracy": 1, "lies": "19% above the host's phonon bands", "motion": "It's mostly a motion of other atoms, with under a tenth of its kinetic energy on Al#1.", "shares_of_its_kinetic_energy": {"O#5": 0.47, "O#4": 0.24, "O#3": 0.13, "Al#1": 0.1, "O#2": 0.04}, "moves_for_a_longest_of_1": {"Al#1": "-0.06 0.14 0.31", "O#2": "-0.24 0.17 0.08", "O#3": "0.46 0.25 0.10", "O#4": "-0.02 -0.71 0.13", "O#5": "-0.10 0.08 -0.99"}, "changes_of_bonds_with_those_moves": {"Al#1–O#2": 0.11, "Al#1–O#3": 0.48, "Al#1–O#4": 0.83, "Al#1–O#5": 1.3}, "by_method_cm⁻¹": {"r²SCAN": 659, "HSE06": 664, "r²SCAN on a shifted 2×2×2 k-mesh": 660}, "methods'_range_as_%_of_their_mean": 0.6}, {"r²SCAN_wavenumber_cm⁻¹": 611, "degeneracy": 1, "lies": "11% above the host's phonon bands", "shares_of_its_kinetic_energy": {"Al#1": 0.28, "O#4": 0.21, "O#5": 0.16, "O#3": 0.13, "O#2": 0.09}, "moves_for_a_longest_of_1": {"Al#1": "0.08 -0.18 0.86", "O#2": "0.51 -0.31 -0.25", "O#3": "-0.68 -0.34 -0.25", "O#4": "0.02 0.97 -0.26", "O#5": "-0.06 0.06 -0.87"}, "changes_of_bonds_with_those_moves": {"Al#1–O#2": -0.68, "Al#1–O#3": -0.89, "Al#1–O#4": -1.24, "Al#1–O#5": 1.74}, "direction_of_Al#1's_move": "13° from the c axis"}], "light_atoms_in_r²SCAN": [{"atom": "Al#1", "neighbours_Å": {"O#2": 1.796, "O#3": 1.796, "O#4": 1.802, "O#5": 1.807}, "principal_axes": [{"axis": "-0.13 -0.97 -0.19", "force_constant_eV/Å²": 25.0, "own_wavenumber_cm⁻¹": 502, "quartiles_cm⁻¹": [290, 410, 670]}, {"axis": "0.98 -0.09 -0.18", "force_constant_eV/Å²": 23.7, "own_wavenumber_cm⁻¹": 489, "quartiles_cm⁻¹": [250, 410, 670]}, {"axis": "0.15 -0.21 0.97", "force_constant_eV/Å²": 20.1, "own_wavenumber_cm⁻¹": 451, "quartiles_cm⁻¹": [270, 410, 610]}]}], "bonds_by_method_Å": {"mean from Al#1 to O#2, O#3, O#4 and O#5": {"r²SCAN": 1.8, "HSE06": 1.799, "r²SCAN on a shifted 2×2×2 k-mesh": 1.8}}, "host_crystal": {"primitive_cell_Å": ["3.9352 0.0000 0.0000", "-1.9676 3.4080 0.0000", "0.0000 0.0000 6.1270"], "supercell_matrices": {"70 sites": [[2, -1, 0], [-1, -3, -1], [1, 3, -1]]}}, "run_times": ["r²SCAN relaxation, force constants and local modes, in VASP, in the small cell (70 atoms): 19,985 s on 16 vCPUs (AMD EPYC).", "HSE06 relaxation and displacements, in VASP, in the small cell (70 atoms): 24,362 s on 32 vCPUs (AMD EPYC).", "PBEsol relaxation and displacements, in VASP, in the small cell (70 atoms): 6,714 s on 16 vCPUs (AMD EPYC).", "RPBE relaxation and displacements, in VASP, in the small cell (70 atoms): 6,789 s on 16 vCPUs (Intel Xeon).", "r²SCAN relaxation and displacements, in VASP, in the small cell, on a 2×2×2 k-mesh (70 atoms): 8,258 s on 32 vCPUs (AMD EPYC).", "r²SCAN single point at another spin, in VASP, in the small cell (70 atoms): 519 s on 16 vCPUs (AMD EPYC)."]}